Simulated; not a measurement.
{"material": "Fm-3m Ac(111) on P2₁/m V₂O₅(001)", "family": "metals on semiconductors and insulators", "design": {"substrate": "V2O5", "film": "Ac", "fit": 1}, "method": "One abrupt interface between two stoichiometric slabs in vacuum, at 0 K, with the film strained to the substrate. Indices are on the axes of each space group's standard setting. Each crystal was relaxed beforehand in r²SCAN+rVV10 in VASP. The learned potential PET-MAD ranked its faces and endings, and with D3 chose the arrangement, and but for magnetic metals and some other magnets set the film's thinning and inner displacements and each slab's far face, which DFT holds as they are. r²SCAN+rVV10 in our DFT code (PAW, 480 eV, dipole correction) relaxed up to 6 Å on each side of the interface, and the same atoms of each slab alone, for up to three pairs of endings. The values are those of the pair with the highest work of separation less the cost of its two cuts, which is the potential's less what the bare slabs gain in DFT. Band edges are those of the unstrained bulk crystals in HSE06, plus any spin–orbit shift from r²SCAN in VASP, lined up by the atoms' potentials in each slab's middle, and followed to the interface along any field there.", "check_against_measurements": {"summary": "The barriers were compared with published measurements on 249 pairs, whatever face was measured and with a pair's two barriers related by its measured gap, and were 0.45 eV off for electrons and 0.53 for holes (root mean square), with the largest misses on wide gaps. Their differences between two substrates under one metal beat predicting none, though for electrons only narrowly without the gaps of over 5 eV, but those between two metals on one substrate didn't: they were 0.44 eV off against 0.38, though 70% of those measured at 0.2 eV or more had the right sign. The works were compared with those of 62 pairs, mostly from liquid drops on ceramics or glass and then raised by 28% (the median by which the solid metals' calculated surface energies exceed their liquids' measured surface tensions), and were 0.76 J/m² too high on average, most of all on nitrides, SiC and diamond, and their differences were worse than predicting none (1.04 against 0.54 J/m²). The dipole is unchecked. Where two metals' barriers were calculated to differ by 0.65 eV or more, the measured difference was typically a third of that, so a ranking of metals is the calculation's, and may not hold in real contacts. The 25 electron barriers that were calculated at 0.6 eV or less, with 1.5 eV or more for holes, were 0.5 eV too low on average. About a fifth of the library was added after this comparison: most of its magnets, ordered alloys and semimetals, every crystal of over 24 atoms, and those with Pr, Nd or a noble gas. Eleven electron barriers with those metals, seven of them Cr's, were then 0.77 eV off, or 0.43 without Cr on BN, which was 2.2 eV too low. Three more were stopped unfinished.", "properties": {"electron barrier": {"bar": "missed, with an error in a change of substrate of 0.63 eV, against a bar of 0.40 and 1.31 for predicting no change", "least_change_taken_as_resolved": "0.65 eV"}, "hole barrier": {"bar": "missed, with an error in a change of substrate of 0.80 eV, against a bar of 0.40 and 1.71 for predicting no change", "least_change_taken_as_resolved": "0.8 eV"}}, "failed": {"a barrier's change between two metals on one substrate": "an error of 0.44 eV, against a bar of 0.40 and 0.38 for predicting no change", "work of separation": "an error in a change of 1.04 J/m², against a bar of 0.45 and 0.54 for predicting no change"}}, "known_limit": "Against measurements of liquid metals on crystals with a gap, this method's works of separation did worse than predicting no change. They are those of ideal, clean faces, and can be many times the measured ones, above all on diamond, SiC and nitrides.", "warnings": ["Nothing tests how far the two crystals would react in time, or whether this interface could be grown. Other faces, endings or oxygen contents can give very different values."], "caution": "Some of these results are doubtful; see the notes after them.", "substrate": {"formula": "V2O5", "space_group": "P2_1/m", "lattice_lengths_A": [6.248, 3.549, 6.996], "face": "(001)", "cells_in_the_ending": 1, "outer_planes_before_relaxing": "O, VO at 1.5 Å, O₂ at 2.2 Å, V at 2.8 Å", "on_the_relaxed_bare_face": "each element's outermost atom lies at a depth of 0.0 Å for O and 1.5 Å for V", "hse06_gap_eV": 2.83, "r2scan_rvv10_gap_without_spin_orbit_coupling_eV": 1.75, "spin_orbit_coupling_included": false, "bare_ionisation_energy_eV": 9.77, "bare_electron_affinity_eV": 6.94}, "film": {"formula": "Ac", "space_group": "Fm-3m", "lattice_lengths_A": [5.657, 5.657, 5.657], "face": "(111)", "cells_in_the_ending": 1, "outer_planes_before_relaxing": "Ac, Ac at 3.3 Å", "note": "The lattice lengths are the unstrained crystal's, and the bare levels the strained film's.", "bare_work_function_eV": 3.11}, "fit": "3 cells of Ac(111) on 2 of V₂O₅(001), with [11-2] along [010], in 44.4 Å² and 96 atoms; the film is strained by +4.1% and +2.5% in the plane and −1.3% along its normal", "values": {"electron_barrier_eV": 0.27, "hole_barrier_eV": 2.57, "work_of_separation_J_per_m2": 5.03, "shortest_distance_across_A": 2.33, "interface_dipole_eV": -4.09}, "standard_errors": {"electron_barrier_eV": 0.2, "hole_barrier_eV": 0.2, "interface_dipole_eV": 0.2}, "definitions": {"electron_barrier_eV": "The substrate's conduction edge less the Fermi level.", "hole_barrier_eV": "The Fermi level less the substrate's valence edge.", "work_of_separation_J_per_m2": "The energy to part the interface into two relaxed slabs, with the film still strained.", "shortest_distance_across_A": "The shortest distance between an atom of the substrate and one of the film.", "interface_dipole_eV": "How far joining raises the film's levels against the substrate's, from where a common vacuum level puts them.", "standard_errors": "Rough allowances for tied endings, a field in a slab, charge in r²SCAN's bands or a semimetal's gap on the k-mesh. They aren't statistical, and leave out the method's own error."}, "search": ["the learned potential PET-MAD, with D3's dispersion, relaxed 32 placings, and has a work of separation of 5.01 J/m² for this one", "V₂O₅ ends, before relaxing and in one cell of its face, in O, VO at 1.5 Å, O₂ at 2.2 Å, V at 2.8 Å"], "other_endings": [], "bonding": "shortest distance across 2.33 Å (Ac–O, the film's atom first); contacts within 1.17 times their covalent radii and 0.7 Å of both atoms' shortest: Ac–O 36.1 per nm² at 2.33–3.08 Å", "structure": {"cell_A": [[-7.098, 0.0, 0.0], [-3.549, -6.248, 0.0], [0.0, 0.0, 44.8]], "symbols": "O O V O O V O O V O O V O O O O V O O V O O V O O V O O O O V O O V O O V O O V O O O O V O O V O O V O O V O O O O V O O V O O V O O V O O O O V O O V O O V O O V O O Ac Ac Ac Ac Ac Ac Ac Ac Ac Ac Ac Ac", "substrate_atoms": 84, "positions_from_the_learned_potential_A": [[-4.43, -4.37, 7.01], [-4.44, -0.36, 8.39], [-4.43, -4.76, 8.52], [-6.21, -4.74, 9.13], [-4.44, -2.87, 9.26], [-4.44, -1.34, 9.81], [-6.21, -1.04, 10.27], [-4.44, -5.43, 10.76], [-6.21, -5.11, 11.2], [-6.21, -3.58, 11.73], [-4.44, -1.72, 11.9], [-6.21, -1.68, 12.51], [-6.21, -6.1, 12.63], [-4.44, -4.3, 14.0], [-6.21, -2.1, 14.01], [-4.44, -0.3, 15.38], [-4.44, -4.69, 15.53], [-6.21, -4.69, 16.13], [-4.44, -2.82, 16.28], [-4.44, -1.27, 16.81], [-6.21, -0.96, 17.29], [-4.44, -5.4, 17.73], [-6.21, -5.09, 18.2], [-6.21, -3.54, 18.73], [-4.44, -1.67, 18.89], [-6.21, -1.67, 19.49], [-6.21, -6.06, 19.63], [-4.44, -4.26, 21.0], [-6.21, -2.06, 21.01], [-4.39, -0.31, 22.22], [-4.42, -4.57, 22.52], [-6.2, -4.7, 23.22], [-4.41, -2.83, 23.3], [-4.42, -1.2, 23.59], [-6.19, -1.06, 24.3], [-4.47, -5.36, 25.17], [-6.24, -5.08, 25.09], [-6.42, -3.52, 25.78], [-4.45, -1.94, 26.28], [-6.2, -1.6, 26.2], [-6.57, -5.93, 26.95], [-6.61, -2.01, 28.27], [-7.98, -4.37, 7.01], [-0.89, -0.36, 8.39], [-7.98, -4.76, 8.52], [-9.76, -4.74, 9.13], [-7.99, -2.87, 9.26], [-0.89, -1.34, 9.81], [-2.66, -1.04, 10.27], [-7.99, -5.43, 10.76], [-9.76, -5.11, 11.2], [-2.66, -3.58, 11.73], [-7.99, -1.72, 11.9], [-2.66, -1.68, 12.51], [-9.76, -6.1, 12.63], [-7.99, -4.3, 14.0], [-2.66, -2.1, 14.01], [-0.89, -0.3, 15.38], [-7.99, -4.69, 15.53], [-9.76, -4.69, 16.13], [-7.99, -2.82, 16.28], [-0.89, -1.27, 16.81], [-2.66, -0.96, 17.29], [-7.99, -5.4, 17.73], [-9.76, -5.09, 18.2], [-2.66, -3.54, 18.73], [-7.99, -1.67, 18.89], [-2.66, -1.67, 19.49], [-9.76, -6.06, 19.63], [-7.99, -4.26, 21.0], [-2.66, -2.06, 21.01], [-0.95, -0.28, 22.51], [-8.01, -4.6, 22.52], [-9.78, -4.78, 23.17], [-8.03, -2.87, 23.3], [-0.93, -1.3, 23.81], [-2.72, -1.07, 24.4], [-7.96, -5.62, 24.73], [-9.74, -5.44, 25.11], [-2.49, -3.69, 25.79], [-0.94, -1.5, 25.98], [-2.69, -2.02, 26.1], [-9.45, -6.04, 27.0], [-2.34, -2.08, 28.04], [-4.97, -6.04, 37.79], [-9.67, -6.06, 34.74], [-3.04, -4.16, 31.51], [-4.51, -6.17, 28.03], [-8.52, -3.96, 37.79], [-6.12, -3.98, 34.74], [-6.8, -1.97, 31.47], [-7.92, -3.98, 27.76], [-4.97, -1.88, 37.79], [-2.57, -1.89, 34.74], [-6.64, -5.94, 31.73], [-4.42, -1.28, 28.67]], "relaxed_positions_A": [[-4.43, -4.37, 7.01], [-4.44, -0.36, 8.39], [-4.43, -4.76, 8.52], [-6.21, -4.74, 9.13], [-4.44, -2.87, 9.26], [-4.44, -1.34, 9.81], [-6.21, -1.04, 10.27], [-4.44, -5.43, 10.76], [-6.21, -5.11, 11.2], [-6.21, -3.58, 11.73], [-4.44, -1.72, 11.9], [-6.21, -1.68, 12.51], [-6.21, -6.1, 12.63], [-4.44, -4.3, 14.0], [-6.21, -2.1, 14.01], [-4.44, -0.3, 15.38], [-4.44, -4.69, 15.53], [-6.21, -4.69, 16.13], [-4.44, -2.82, 16.28], [-4.44, -1.27, 16.81], [-6.21, -0.96, 17.29], [-4.44, -5.4, 17.73], [-6.21, -5.09, 18.2], [-6.21, -3.54, 18.73], [-4.44, -1.67, 18.89], [-6.21, -1.67, 19.49], [-6.21, -6.06, 19.63], [-4.44, -4.26, 21.0], [-6.21, -2.06, 21.01], [-4.43, -0.28, 22.3], [-4.43, -4.57, 22.52], [-6.21, -4.74, 23.21], [-4.44, -2.84, 23.25], [-4.44, -1.22, 23.64], [-6.12, -1.12, 24.45], [-4.44, -5.55, 24.99], [-6.21, -5.25, 25.08], [-6.3, -3.64, 25.77], [-4.44, -1.98, 26.62], [-6.19, -1.85, 26.31], [-6.31, -6.12, 26.92], [-6.56, -2.3, 28.23], [-7.98, -4.37, 7.01], [-0.89, -0.36, 8.39], [-7.98, -4.76, 8.52], [-9.76, -4.74, 9.13], [-7.99, -2.87, 9.26], [-0.89, -1.34, 9.81], [-2.66, -1.04, 10.27], [-7.99, -5.43, 10.76], [-9.76, -5.11, 11.2], [-2.66, -3.58, 11.73], [-7.99, -1.72, 11.9], [-2.66, -1.68, 12.51], [-9.76, -6.1, 12.63], [-7.99, -4.3, 14.0], [-2.66, -2.1, 14.01], [-0.89, -0.3, 15.38], [-7.99, -4.69, 15.53], [-9.76, -4.69, 16.13], [-7.99, -2.82, 16.28], [-0.89, -1.27, 16.81], [-2.66, -0.96, 17.29], [-7.99, -5.4, 17.73], [-9.76, -5.09, 18.2], [-2.66, -3.54, 18.73], [-7.99, -1.67, 18.89], [-2.66, -1.67, 19.49], [-9.76, -6.06, 19.63], [-7.99, -4.26, 21.0], [-2.66, -2.06, 21.01], [-0.89, -0.3, 22.56], [-7.99, -4.54, 22.53], [-9.77, -4.76, 23.2], [-7.98, -2.85, 23.32], [-0.89, -1.28, 23.89], [-2.75, -1.12, 24.45], [-7.98, -5.57, 24.88], [-9.76, -5.28, 25.09], [-2.58, -3.65, 25.76], [-0.89, -1.68, 26.05], [-2.7, -1.9, 26.29], [-9.67, -6.12, 26.94], [-2.33, -2.31, 28.19], [-4.63, -6.49, 38.65], [-9.32, -6.51, 35.6], [-3.42, -4.57, 32.39], [-4.45, -6.51, 28.39], [-8.17, -4.41, 38.65], [-5.77, -4.43, 35.6], [-6.98, -2.34, 32.4], [-7.98, -4.32, 27.64], [-4.63, -2.33, 38.65], [-2.22, -2.35, 35.6], [-6.95, -6.33, 32.44], [-4.44, -2.15, 29.18]], "largest_force_eV_per_A": 0.133}, "notes_on_the_results": {"warnings": ["The Fermi level has reached r²SCAN's own conduction band, whose carriers hold it back, so the barriers are less sure. The edges are read just behind the relaxed atoms.", "The joined cell has rearranged, moving an atom of Ac in Ac by 1.6 Å, and another search could end elsewhere.", "Relaxation hadn't settled in the joined cell (0.13 eV/Å)."]}, "run_times": ["structure search with the learned potential PET-MAD and D3 (96 atoms): 221 s on 16 vCPUs (AMD EPYC).", "r²SCAN+rVV10 potentials and edges of a bulk crystal in our DFT code (14 atoms): 6 s on 16 vCPUs (AMD EPYC).", "HSE06 band edges of a bulk crystal in our DFT code (14 atoms): 11 s on 16 vCPUs (AMD EPYC).", "r²SCAN+rVV10 relaxation of a slab in our DFT code, 4 runs (12 to 96 atoms): 150 to 3,965 s each on 16 vCPUs (Intel Xeon).", "r²SCAN+rVV10 single point of a slab in our DFT code, 2 runs (12 to 96 atoms): 60 to 2,087 s each on 16 vCPUs (Intel Xeon).", "r²SCAN+rVV10 relaxation of a slab in our DFT code (84 atoms): 74 s on 16 vCPUs (AMD EPYC).", "r²SCAN+rVV10 single point of a slab in our DFT code (84 atoms): 84 s on 16 vCPUs (AMD EPYC)."]}